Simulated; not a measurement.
{"material": "amorphous Si₈₂Y₁₈ oxynitride with 40% N", "family": "silicate, aluminate and oxynitride glasses", "design": {"Al": 0, "Mg": 0, "Sr": 0, "La": 0, "Y": 18, "Sc": 0, "Ta": 0, "Ti": 0, "nitrogen": 40}, "nominal_atomic_percent": {"Si": 31.64, "Y": 6.95, "O": 36.85, "N": 24.57}, "method": "One small cell of this glass, which a learned potential quenched from the melt. r²SCAN in the DFT code relaxed the atoms without spin, in a cell whose volume the potential had set, and HSE06 was run on the result. A gap lies between a cell's highest filled and lowest empty levels at Γ, so tail and defect states count. The formation energy is from the elements' crystals and O₂ and N₂ molecules, with no correction. The quench is many orders of magnitude faster than any real melt's, and the glass has no hydrogen or pores, so a deposited film may be denser or lighter. This composition may crystallise, unmix or lose nitrogen when it is really melted.", "check_against_measurements": "None of these values has been checked against measurements.", "atoms_in_the_cell": {"N": 20, "O": 29, "Si": 25, "Y": 6}, "shows_crystalline_order": false, "formation_energy_ev_per_atom": -2.21, "r2scan_gap_ev": 3.632, "hse06_gap_ev": 4.502, "relaxation": {"converged": true, "steps": 8, "energy_change_ev": -0.157, "largest_force_left_ev_per_angstrom": 0.037}, "structure_from_the_learned_potential": {"cubic_cell_side_angstrom": 10.086, "positions_angstrom": {"N": [[4.503, 6.325, 0.174], [7.43, 0.048, 1.064], [0.85, 9.002, 1.954], [6.371, 8.46, 9.649], [8.812, 2.305, 8.637], [1.342, 6.739, 0.044], [8.603, 6.993, 4.432], [0.146, 1.441, 0.544], [6.464, 8.574, 6.022], [9.166, 2.256, 5.646], [9.113, 9.457, 8.921], [3.321, 0.961, 6.844], [8.768, 7.449, 0.699], [7.018, 0.869, 4.507], [6.903, 5.688, 9.214], [9.343, 5.236, 9.01], [8.846, 9.252, 6.089], [2.035, 3.193, 6.037], [5.045, 8.342, 2.056], [4.856, 6.838, 7.749]], "O": [[3.528, 2.991, 0.899], [1.905, 9.927, 4.654], [5.974, 2.768, 0.311], [4.392, 0.177, 4.397], [0.911, 8.03, 7.062], [4.203, 3.536, 7.511], [4.956, 6.674, 5.023], [4.083, 5.724, 2.848], [0.427, 6.519, 2.602], [2.728, 7.675, 3.716], [8.224, 4.805, 1.383], [7.533, 4.0, 7.083], [4.642, 0.484, 0.873], [2.339, 1.954, 9.176], [0.493, 3.497, 3.711], [0.759, 0.53, 7.788], [9.558, 0.826, 3.246], [8.061, 6.654, 7.039], [7.059, 1.216, 7.019], [1.249, 3.949, 0.324], [2.779, 9.447, 9.088], [1.982, 1.397, 2.003], [0.172, 4.754, 5.994], [5.261, 2.068, 2.767], [2.596, 5.797, 5.457], [3.647, 8.537, 6.273], [1.879, 5.227, 8.048], [4.735, 2.556, 5.202], [7.989, 2.951, 3.144]], "Si": [[1.866, 2.44, 0.596], [7.968, 7.673, 5.772], [9.904, 9.133, 7.425], [5.878, 9.399, 0.966], [8.301, 5.872, 0.189], [1.751, 4.829, 6.451], [0.896, 5.25, 9.479], [5.439, 1.467, 4.247], [2.421, 0.656, 8.257], [3.553, 6.421, 4.271], [3.221, 9.944, 5.559], [9.691, 0.999, 9.064], [5.716, 6.976, 9.167], [4.579, 6.803, 1.735], [8.166, 2.459, 7.112], [8.035, 5.314, 7.905], [8.466, 1.75, 4.107], [5.069, 7.658, 6.315], [0.48, 3.202, 5.273], [0.395, 7.46, 1.256], [4.835, 2.08, 1.229], [0.47, 0.557, 1.967], [3.605, 2.598, 6.385], [7.274, 10.069, 5.973], [8.022, 8.879, 0.038]], "Y": [[0.508, 8.137, 4.25], [3.131, 9.538, 2.551], [8.066, 2.507, 0.934], [9.077, 5.084, 3.421], [2.681, 7.454, 8.401], [4.799, 4.281, 9.3]]}}, "structure_relaxed_by_dft": {"cubic_cell_side_angstrom": 10.086, "positions_angstrom": {"N": [[4.518, 6.293, 0.164], [7.413, 0.056, 1.073], [0.863, 9.003, 1.879], [6.362, 8.427, 9.679], [8.852, 2.326, 8.608], [1.34, 6.723, 0.033], [8.574, 7.026, 4.417], [0.135, 1.466, 0.542], [6.48, 8.577, 6.073], [9.173, 2.244, 5.614], [9.096, 9.473, 8.925], [3.341, 0.973, 6.863], [8.771, 7.448, 0.67], [7.047, 0.851, 4.508], [6.914, 5.68, 9.201], [9.343, 5.21, 9.031], [8.87, 9.253, 6.09], [2.049, 3.189, 5.996], [4.995, 8.324, 2.055], [4.86, 6.831, 7.733]], "O": [[3.53, 2.981, 0.933], [1.916, 9.974, 4.685], [5.959, 2.76, 0.332], [4.417, 0.18, 4.428], [0.913, 8.026, 7.11], [4.174, 3.579, 7.489], [4.937, 6.727, 4.986], [3.981, 5.757, 2.853], [0.404, 6.542, 2.594], [2.651, 7.705, 3.761], [8.205, 4.816, 1.389], [7.579, 4.006, 7.042], [4.634, 0.476, 0.921], [2.346, 1.946, 9.198], [0.5, 3.478, 3.679], [0.77, 0.528, 7.815], [9.59, 0.741, 3.269], [8.121, 6.673, 7.069], [7.069, 1.223, 7.038], [1.265, 3.953, 0.334], [2.808, 9.436, 9.078], [1.964, 1.394, 2.011], [0.178, 4.729, 5.958], [5.27, 2.083, 2.795], [2.604, 5.796, 5.488], [3.65, 8.546, 6.282], [1.855, 5.207, 8.035], [4.787, 2.557, 5.234], [8.033, 2.896, 3.086]], "Si": [[1.865, 2.443, 0.613], [7.983, 7.668, 5.79], [9.913, 9.133, 7.445], [5.867, 9.378, 0.973], [8.295, 5.875, 0.183], [1.747, 4.809, 6.441], [0.899, 5.238, 9.461], [5.471, 1.461, 4.264], [2.441, 0.651, 8.268], [3.506, 6.462, 4.289], [3.235, 9.953, 5.58], [9.697, 1.004, 9.065], [5.716, 6.957, 9.156], [4.526, 6.782, 1.722], [8.187, 2.459, 7.088], [8.061, 5.307, 7.902], [8.491, 1.719, 4.074], [5.069, 7.67, 6.311], [0.491, 3.189, 5.233], [0.389, 7.452, 1.235], [4.834, 2.066, 1.259], [0.463, 0.546, 1.937], [3.614, 2.605, 6.378], [7.301, 10.068, 6.0], [8.004, 8.876, 0.032]], "Y": [[0.362, 8.257, 4.178], [3.115, 9.528, 2.6], [8.073, 2.545, 0.885], [9.074, 5.107, 3.415], [2.678, 7.45, 8.395], [4.787, 4.247, 9.302]]}}, "run_times": ["a learned potential's quench at 7 K/ps in LAMMPS, 4 melts to a run, 4 runs (399 to 402 atoms): 3,814 to 5,726 s each on 4 vCPUs (AMD EPYC).", "a learned potential's quench of 6 small cells in LAMMPS (78 atoms): 306 s on 4 vCPUs (AMD EPYC).", "r²SCAN relaxation, 6 runs (78 to 80 atoms): 20 to 54 s each on 16 vCPUs (AMD EPYC, Intel Xeon).", "r²SCAN single point, 6 runs (78 to 80 atoms): 5 to 15 s each on 16 vCPUs (AMD EPYC, Intel Xeon).", "HSE06 single point, 6 runs (78 to 80 atoms): 11 to 40 s each on 16 vCPUs (AMD EPYC, Intel Xeon)."]}